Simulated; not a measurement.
{"property": "ideal shear strength", "host": "PdSi", "host_structure": "MnP-type", "load": "shear on (0 1 0) along [1 0 0]", "series": ["Ideal strengths of MnP-type PdSi", "The ideal strength of MnP-type crystals in shear on (0 1 0) along [1 0 0]"], "definition": "The crystal's (0 1 0) planes, whose normal is z, are sheared evenly towards [1 0 0], which is x, with its atoms and the other five stresses relaxed. The ideal strength is the first peak of the true stress against the engineering strain, along a path that keeps the cell's periodicity and the symmetry that the load leaves. It is an upper bound for a crystal with no defects, and real ones usually fail far below it.", "method": "r²SCAN, PBEsol and RPBE each relaxed the crystal and followed its own path, in VASP 6.6.1 (a patched build), in a cell of 8 atoms with 768 k-points and Methfessel–Paxton smearing of 0.2 eV. All values are from plane waves to 600 eV and the PAW datasets Pd_sv_GW and Si. Stresses were corrected for the basis's Pulay stress. An optimiser of ours relaxed whatever the load's symmetry leaves free, until what was left should change the stress by about 1% or 0.02 GPa, though a point, even the peak, can be some 6% high where the crystal is about to give way. The highest point was then nudged, within that symmetry, and relaxed again more tightly. A fall of under 2% or 0.12 GPa isn't counted as a peak. The peak is the highest calculated point, so its strain can be off by half a step, and its stress can be about 2% low. The runs had no spin, and at the highest stress a start from parallel moments found no lower state. r²SCAN's path was tested near its highest stress, and further back if it was unstable there. The test took the phonons by finite displacements (Phonopy), at the 2 wavevectors of a supercell of 16 atoms with 162 k-points, and long waves in every direction from the elastic constants under that stress. It misses instabilities at other wavevectors, and any that has healed by that strain. Wavevectors are in the conventional cell's reciprocal vectors. There is no spin–orbit coupling, zero-point motion or temperature.", "known_errors": "On the cases calculated so far, the main method missed its check against published measurements, most of them taken from abstracts or at second hand: a crystal's lowest limit in shear differed from the stress at an indenter's first pop-in by 38% (1.9 GPa) at the median of 22 crystals, and was the higher in 12, and the order was right in 83% of the pairs whose measurements differ by over 30%. In a sample of cases, a finer k-mesh with less smearing moved most peaks by under 1%, but several metals' by up to 7%. Where a curve pauses, the mesh can also decide whether that pause counts as the first peak, and so change the value severalfold. Single points in a second code, our DFT code, on the same structures gave most peak stresses within 2%, and all over 1 GPa within 6%. A metal's first slope is less certain than its peak. ", "peak_stress_GPa": {"r2SCAN": 8.99, "PBEsol": 9.95, "RPBE": 7.78}, "agreement": "The methods span 2.17 GPa, or 24% of their mean size.", "strain_at_the_peak_percent": {"r2SCAN": 21.0, "PBEsol": 19.1, "RPBE": 19.2}, "how_the_path_ends": {"r2SCAN, PBEsol and RPBE": "The stress passes through a smooth peak."}, "earlier_instability": "In r²SCAN no tested phonon or long wave is clearly unstable at a strain of 17.5%, where the stress is 100% of its highest.", "peak_stress_over_modulus_under_this_load_r2SCAN": 0.11, "unstrained_crystal": {"space_group": "Pnma (62)", "conventional_cell_to_which_the_indices_refer": {"r2SCAN": {"a_ang": 5.58, "b_ang": 3.454, "c_ang": 6.128}, "PBEsol": {"a_ang": 5.557, "b_ang": 3.442, "c_ang": 6.084}, "RPBE": {"a_ang": 5.668, "b_ang": 3.467, "c_ang": 6.236}}, "modulus_under_this_load_from_the_elastic_constants_r2SCAN_GPa": 82, "the_same_from_a_parabola_through_the_path's_first_three_points_r2SCAN_GPa": 83, "structure_r2SCAN": {"cell_ang": [[5.58, 0.0, 0.0], [0.0, 0.0, 3.454], [0.0, -6.128, 0.0]], "atoms_ang": ["Pd 0.016 -1.172 0.864", "Pd 2.774 -4.236 2.591", "Pd 5.564 -4.956 2.591", "Pd 2.806 -1.892 0.864", "Si 0.982 -3.508 0.864", "Si 1.808 -0.444 2.591", "Si 4.598 -2.620 2.591", "Si 3.772 -5.684 0.864"]}}, "path_r2SCAN": {"columns": ["strain_percent", "stress_GPa", "energy_meV_per_atom", "volume_change_percent", "strain_along_z_percent", "the_Pd–Si_bond_that_stretches_most_ang"], "rows": ["0.0 | 0.0 | 0.0 | 0.0 | 0.0 | 2.593", "1.4 | 1.14 | 0.7 | 0.0 | 0.0 | 2.614", "3.5 | 2.81 | 4.6 | 0.1 | 0.2 | 2.649", "7.0 | 5.31 | 17.8 | 0.5 | 0.9 | 2.719", "10.5 | 7.25 | 38.0 | 1.0 | 1.7 | 2.807", "14.0 | 8.47 | 63.3 | 1.7 | 2.7 | 2.91", "17.5 | 8.95 | 90.7 | 2.5 | 3.6 | 3.025", "21.0 | 8.99 | 118.6 | 3.3 | 4.4 | 3.143", "24.5 | 8.89 | 146.1 | 4.0 | 5.1 | 3.259", "28.0 | 8.52 | 173.3 | 4.4 | 5.9 | 3.373"]}, "tests_of_stability_r2SCAN": {"columns": ["strain_percent", "lowest_phonon", "stiffness_of_the_softest_long_wave_GPa"], "rows": ["17.5 | 1.92 THz at Γ | 4.5"]}, "path_PBEsol_strain_percent_and_stress_GPa": "0.0 0.0; 1.4 1.23; 3.5 3.03; 7.0 5.74; 10.5 7.93; 14.0 9.29; 17.5 9.9; 19.1 9.95; 21.0 9.87; 24.5 9.38", "path_RPBE_strain_percent_and_stress_GPa": "0.0 0.0; 1.4 1.01; 3.5 2.46; 7.0 4.65; 10.5 6.32; 14.0 7.36; 17.5 7.75; 19.2 7.78; 21.0 7.75; 24.5 7.58", "at_the_highest_stress_r2SCAN": {"space_group": "P2_1/c (14)", "stresses_xx_yy_zz_yz_xz_xy_GPa_tension_positive": [0.01, 0.0, 0.02, 0.0, 8.99, 0.0], "bonds_in_the_cell_with_their_lengths_unstrained_and_here_ang": ["4 Pd–Si: 2.59 to 3.14", "2 Si–Si: 2.76 to 2.84", "2 Pd–Pd: 2.91 to 2.99", "4 Pd–Pd: 2.88 to 2.92", "4 Pd–Si: 2.47 to 2.48", "4 Pd–Si: 2.44 to 2.44", "4 Pd–Si: 2.53 to 2.50", "4 Pd–Si: 2.47 to 2.43", "2 Pd–Pd: 2.91 to 2.84", "4 Pd–Si: 2.59 to 2.45", "2 Si–Si: 2.76 to 2.59"], "structure": {"cell_ang": [[5.662, 0.0, 0.0], [0.725, 0.0, 3.605], [0.0, -5.977, 0.0]], "atoms_ang": ["Pd 0.101 -1.129 0.859", "Pd 3.455 -4.118 2.747", "Pd 6.286 -4.847 2.747", "Pd 2.932 -1.859 0.859", "Si 1.070 -3.438 0.816", "Si 2.487 -0.450 2.790", "Si 5.317 -2.538 2.790", "Si 3.900 -5.527 0.816"]}}, "run_times": ["r²SCAN relaxation of the crystal, in VASP (8 atoms): 1,084 s on 32 vCPUs (AMD EPYC).", "r²SCAN relaxations along the path, in VASP, 3 runs (8 atoms): 880 to 1,490 s each on 32 vCPUs (AMD EPYC, Intel Xeon).", "r²SCAN single point at the peak, and a trial of moments, in VASP (8 atoms): 435 s on 32 vCPUs (Intel Xeon).", "r²SCAN phonons and stiffness of the unstrained crystal, in VASP (32 atoms): 8,674 s on 32 vCPUs (AMD EPYC).", "r²SCAN phonons and stiffness of the strained crystal, in VASP (16 atoms): 6,247 s on 32 vCPUs (AMD EPYC).", "PBEsol relaxation of the crystal, in VASP (8 atoms): 204 s on 32 vCPUs (AMD EPYC).", "PBEsol relaxations along the path, in VASP, 2 runs (8 atoms): 480 to 1,326 s each on 32 vCPUs (AMD EPYC, Intel Xeon).", "RPBE relaxation of the crystal, in VASP (8 atoms): 256 s on 32 vCPUs (AMD EPYC).", "RPBE relaxations along the path, in VASP, 2 runs (8 atoms): 337 to 1,369 s each on 32 vCPUs (AMD EPYC)."]}